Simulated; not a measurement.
{"property": "energy of slip along a plane", "host": "PtGe", "host_structure": "MnP-type", "slip": "slip by [1 0 0] on (0 1 0)", "series": ["The slip by [1 0 0] on (0 1 0) in MnP-type crystals", "Slip in MnP-type PtGe"], "definition": "It's the generalised stacking-fault energy: the excess over the perfect crystal, for each unit of area, as the crystal above a plane slips on that below. Its highest value is the unstable fault energy, and isn't a dislocation's Peierls barrier. On the straight path the atoms and the cell relax only along the normal. On the free path they also relax sideways, at right angles to the vector. No atom relaxes along the vector, and the plane keeps its smallest cell, so a lower route may exist. This slip was chosen for its wide gap and short vector, and needn't be one that the crystal uses. Where the plane has unlike gaps between its layers of atoms, the curve is for one of them, which the structure shows.", "method": "r²SCAN, with plane waves and PAW, in a leaning periodic cell of 48 atoms with no vacuum, and one slip plane in its 22 Å. The learned potential PET-MAD mapped 187 shifts, up to 2.0 Å to either side of the straight path. Its lowest route gave the free path's starts. The plane waves faded out smoothly about a cutoff of 570 eV, with Gaussian smearing of 0.2 eV, and energies are taken to zero width. It was relaxed on 6×6×1 k-points, and its energy is on 10×9×2. The DFT code's search for lower electronic states ran on each final structure, on the coarser mesh, and included magnetic ones. PBEsol, RPBE and LDA repeated the highest points as single points on r²SCAN's structures, at 330, 330 and 330 eV. The structures were scaled by 0.996 for PBEsol, 1.016 for RPBE and 0.990 for LDA, which brings the pure host to that functional's own volume. There is no spin–orbit coupling, and no vibration or temperature. Neighbours are listed out to 3.03 Å, or to 1.22 times the nearest one's distance if that is more.", "known_errors": "The energy of slip hasn't been checked against measurements. Cells half as long again moved six curves' tops by 0.3% on average. A search on a wider grid, with about four times the points, found no lower unbroken path for any of 20 curves drawn at random.", "geometry_r2SCAN": {"vector_in_the_printed_cells_ang": [-5.773, 0.0, 0.0], "its_length_ang": 5.773, "gap_between_the_atomic_planes_ang": 1.857}, "straight_path": {"highest_energy_mJ_per_m2": {"r2SCAN": 1651, "PBEsol": 1639, "RPBE": 1361, "LDA": 1720}, "agreement": "The methods agree on the sign. They span 359, or 23% of their mean size.", "its_share_of_the_vector": 0.38, "steepest_slope_r2SCAN_GPa": 12.41, "curve_r2SCAN": {"share_of_the_vector": [0.062, 0.125, 0.188, 0.25, 0.312, 0.375, 0.438, 0.5, 0.562, 0.625, 0.688, 0.75, 0.812, 0.875, 0.938], "energy_mJ_per_m2": [130, 412, 813, 1250, 1569, 1651, 1483, 1209, 944, 770, 704, 722, 741, 582, 203], "restoring_stress_GPa": [6.03, 9.51, 12.19, 11.17, 5.94, -1.64, -6.67, -7.8, -6.32, -3.41, -0.5, 0.98, -0.79, -8.02, -10.34], "expansion_along_the_normal_ang": [0.06, 0.13, 0.2, 0.27, 0.33, 0.31, 0.29, 0.33, 0.38, 0.42, 0.43, 0.4, 0.33, 0.19, 0.05], "shortest_distance_across_the_plane_ang": ["Pt–Ge 2.47", "Pt–Ge 2.48", "Pt–Ge 2.53", "Ge–Ge 2.60", "Ge–Ge 2.57", "Ge–Ge 2.54", "Ge–Ge 2.55", "Pt–Ge 2.60", "Ge–Pt 2.53", "Pt–Ge 2.49", "Pt–Ge 2.48", "Pt–Ge 2.48", "Pt–Ge 2.49", "Pt–Ge 2.47", "Ge–Pt 2.50"]}, "at_the_highest_point_r2SCAN": {"on_the_coarser_mesh_mJ_per_m2": 1659, "nearest_inequivalent_atoms": [{"element": "Pt", "height_ang": -4.77, "neighbours_ang": "1 Ge at 2.482, 1 Ge at 2.518, 1 Ge at 2.564, 1 Ge at 2.649, 1 Ge at 2.677, 1 Ge at 2.720, 2 Pt at 2.969, 1 Pt at 2.974, 1 Pt at 3.026", "bader_charge_e": -0.62}, {"element": "Pt", "height_ang": -2.98, "neighbours_ang": "1 Ge at 2.484, 1 Ge at 2.498, 1 Ge at 2.519, 1 Ge at 2.651, 1 Ge at 2.657, 1 Ge at 2.677, 2 Pt at 2.969, 1 Pt at 2.974", "bader_charge_e": -0.62}, {"element": "Ge", "height_ang": -2.87, "neighbours_ang": "1 Pt at 2.474, 1 Pt at 2.484, 1 Pt at 2.564, 1 Pt at 2.635, 1 Pt at 2.651, 1 Pt at 2.720, 1 Ge at 2.967", "bader_charge_e": 0.67}, {"element": "Ge", "height_ang": -1.13, "neighbours_ang": "1 Pt at 2.482, 1 Pt at 2.519, 1 Ge at 2.542, 1 Pt at 2.649, 1 Pt at 2.677, 1 Pt at 2.850, 1 Pt at 2.950, 1 Ge at 2.967", "bader_charge_e": 0.49}, {"element": "Pt", "height_ang": -1.08, "neighbours_ang": "1 Ge at 2.474, 1 Ge at 2.482, 1 Ge at 2.635, 1 Ge at 2.649, 1 Ge at 2.850, 1 Ge at 2.950, 2 Pt at 2.969", "bader_charge_e": -0.57}, {"element": "Ge", "height_ang": 1.18, "neighbours_ang": "1 Pt at 2.482, 1 Pt at 2.519, 1 Ge at 2.542, 1 Pt at 2.649, 1 Pt at 2.677, 1 Pt at 2.850, 1 Pt at 2.950, 1 Ge at 2.967", "bader_charge_e": 0.49}], "cell_ang": [[5.773, 0.0, 0.0], [0.0, 6.126, 0.0], [-2.165, 0.0, 22.595]], "atoms_ang": ["Pt 2.869 4.248 0.787", "Pt -0.017 4.941 0.787", "Ge 3.965 0.534 0.799", "Ge 1.078 2.529 0.799", "Pt 0.017 1.185 2.657", "Pt 2.904 1.878 2.657", "Ge 4.695 3.596 2.639", "Ge 1.808 5.592 2.639", "Pt 2.869 4.248 4.484", "Pt -0.017 4.941 4.484", "Ge 3.965 0.534 4.518", "Ge 1.078 2.529 4.518", "Pt 0.017 1.185 6.365", "Pt 2.904 1.878 6.365", "Ge 4.695 3.596 6.343", "Ge 1.808 5.592 6.343", "Pt 2.869 4.248 8.161", "Pt -0.017 4.941 8.161", "Ge 3.965 0.534 8.272", "Ge 1.078 2.529 8.272", "Pt 0.017 1.185 10.058", "Pt 2.904 1.878 10.058", "Ge 4.695 3.596 10.008", "Ge 1.808 5.592 10.008", "Pt 0.704 4.248 12.266", "Pt 3.591 4.941 12.266", "Ge 1.800 0.534 12.316", "Ge -1.087 2.529 12.316", "Pt 3.626 1.185 14.163", "Pt 0.739 1.878 14.163", "Ge 2.530 3.596 14.052", "Ge -0.357 5.592 14.052", "Pt 0.704 4.248 15.960", "Pt 3.591 4.941 15.960", "Ge 1.800 0.534 15.981", "Ge -1.087 2.529 15.981", "Pt 3.626 1.185 17.840", "Pt 0.739 1.878 17.840", "Ge 2.530 3.596 17.806", "Ge -0.357 5.592 17.806", "Pt 0.704 4.248 19.667", "Pt 3.591 4.941 19.667", "Ge 1.800 0.534 19.685", "Ge -1.087 2.529 19.685", "Pt 3.626 1.185 21.537", "Pt 0.739 1.878 21.537", "Ge 2.530 3.596 21.525", "Ge -0.357 5.592 21.525"]}}, "free_path": "It leapt 2.1 Å sideways between two points, past a ridge that wasn't calculated, so it gives no barrier.", "perfect_crystal_r2SCAN": {"space_group": "Pnma (62)", "unstrained_cell_to_which_the_indices_refer": {"a_ang": 5.773, "b_ang": 3.714, "c_ang": 6.126, "alpha": 90.0, "beta": 90.0, "gamma": 90.0}, "bulk_modulus_at_fixed_shape_and_sites_GPa": 178, "atoms": [{"element": "Pt", "neighbours_ang": "1 Ge at 2.482, 2 Ge at 2.526, 1 Ge at 2.649, 2 Ge at 2.684, 2 Pt at 2.969, 2 Pt at 3.011", "bader_charge_e": -0.62}, {"element": "Ge", "neighbours_ang": "1 Pt at 2.482, 2 Pt at 2.526, 1 Pt at 2.649, 2 Pt at 2.684", "bader_charge_e": 0.62}]}, "run_times": ["r²SCAN relaxation of the perfect crystal, in the DFT code (8 atoms): 157 s on 8 vCPUs (AMD EPYC).", "a search of paths of slip on the learned potential PET-MAD (32 atoms): 88 s on 16 vCPUs (AMD EPYC).", "r²SCAN single points of the perfect crystal, in the DFT code (48 atoms): 914 s on 8 vCPUs (Intel Xeon).", "r²SCAN relaxations and single points along a slip, in the DFT code, 31 runs (48 atoms): 324 to 4,507 s each on 16 vCPUs (AMD EPYC, AMD EPYC 9755, Intel Xeon, Intel Xeon 6975P-C).", "PBEsol search for the perfect crystal's volume, in the DFT code (8 atoms): 132 s on 8 vCPUs (Intel Xeon).", "PBEsol single points on r²SCAN's structures, in the DFT code (48 atoms): 222 s on 16 vCPUs (AMD EPYC).", "RPBE search for the perfect crystal's volume, in the DFT code (8 atoms): 168 s on 8 vCPUs (Intel Xeon).", "RPBE single points on r²SCAN's structures, in the DFT code (48 atoms): 329 s on 16 vCPUs (AMD EPYC).", "LDA search for the perfect crystal's volume, in the DFT code (8 atoms): 131 s on 8 vCPUs (Intel Xeon).", "LDA single points on r²SCAN's structures, in the DFT code (48 atoms): 816 s on 16 vCPUs (Intel Xeon)."]}